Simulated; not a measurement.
{"series": "Wet etching by HO₂⁻, as an oxidant, with 3 further water molecules: Si–GeH₃, with H or OH on the centre", "what_changes": "the number of OH groups on the centre", "about": "These values are gathered from the members' own records, and the series may have further members that aren't given here. A pair of members is compared in the methods that have both. The methods disagree on it if two put it in opposite orders, each by more than any stated margin, and it's otherwise too close to tell if one is within that margin. Signs are counted likewise. A percentage is null where the mean size is within the margin. Agreement between methods doesn't show that they're right.", "quantities": [{"quantity": "the free-energy barrier at 25 °C, in kJ/mol, as the largest rise from the separate reactants, their complex or an intermediate", "methods_and_checks": ["Each cluster is a free molecule, whose name gives the bond that breaks after a dash, or as atoms 1 and 2 of its SMILES, and one step's rate isn't a film's etch rate. The functionals' values are def2-TZVPD single points by PySCF 2.15.1, in SMD water unless another continuum is named, on B3LYP-D4's structures, which a learned potential proposed, and with B3LYP-D4's vibrations. Any CCSD(T) is Psi4 1.11's DLPNO, with MP2's correction to the basis limit and ωB97M-V's solvation. The separate reactants are the cluster alone, and the etchant with its waters, each at 1 mol/L but for water, which is pure. Every method's barrier is along the path whose top is the lowest found by ωB97M-V, though it may start from a minimum beside that path, and every method's highest free energy is on that same path, which needn't be the lowest by the other methods. These calculations missed their check against measurements. ωB97M-V's barriers are 13 kJ/mol (17%) off on average for molecules in water, and order 49 of 53 clearly different pairs rightly, but its differences are about as far off as the measured ones are large. Against films' etch rates it's 27 kJ/mol (30%) off for Si, Ge and their compounds, and 44 (54%) too low for metals' oxides. It orders only 24 of 35 clear pairs of films rightly, and wrongly makes nitride faster than silica in dilute HF, and Ge slower than Si in H₂O₂.", "In our oxidations by peroxides, ωB97M-V is on average 14 kJ/mol (about 12% of the barrier) above CCSD(T) at 100 highest saddles whose O–O is over 1.7 Å, by up to 49, but on average level with it at 292 shorter ones. So a barrier with a long O–O is probably too high, and its choice between two mechanisms with unlike O–O lengths is unreliable.", "The products' complex is the lowest oxidised form that was found, which may lie further steps beyond the last saddle."], "members": [{"member": "SiH₃–GeH₃", "note": "Oxidation in several steps.", "ωB97M-V": 61.8, "PBE0-D3(BJ)": 54.9, "r²SCAN-D4": 45.9, "LC-ωPBE-D3(BJ)": 87.7, "CCSD(T)": 52.6}, {"member": "SiH₂(OH)–GeH₃", "note": "Oxidation in several steps.", "ωB97M-V": 34.2, "PBE0-D3(BJ)": 40.9, "r²SCAN-D4": 37.4, "LC-ωPBE-D3(BJ)": 55.3, "CCSD(T)": 38.7, "ωB97M-V in C-PCM": 31.1}, {"member": "SiH(OH)₂–GeH₃", "note": "Oxidation in several steps.", "ωB97M-V": 29.7, "PBE0-D3(BJ)": 38.4, "r²SCAN-D4": 32.1, "LC-ωPBE-D3(BJ)": 56.4, "ωB97M-V in C-PCM": 29.3}, {"member": "Si(OH)₃–GeH₃", "note": "Oxidation in several steps.", "ωB97M-V": 39.3, "PBE0-D3(BJ)": 45.4, "r²SCAN-D4": 39.4, "LC-ωPBE-D3(BJ)": 63.8, "ωB97M-V in C-PCM": 39.3}]}, {"quantity": "the path's highest free energy above the separate reactants at 25 °C, in kJ/mol", "methods_and_checks": ["Each cluster is a free molecule, whose name gives the bond that breaks after a dash, or as atoms 1 and 2 of its SMILES, and one step's rate isn't a film's etch rate. The functionals' values are def2-TZVPD single points by PySCF 2.15.1, in SMD water unless another continuum is named, on B3LYP-D4's structures, which a learned potential proposed, and with B3LYP-D4's vibrations. Any CCSD(T) is Psi4 1.11's DLPNO, with MP2's correction to the basis limit and ωB97M-V's solvation. The separate reactants are the cluster alone, and the etchant with its waters, each at 1 mol/L but for water, which is pure. Every method's barrier is along the path whose top is the lowest found by ωB97M-V, though it may start from a minimum beside that path, and every method's highest free energy is on that same path, which needn't be the lowest by the other methods. These calculations missed their check against measurements. ωB97M-V's barriers are 13 kJ/mol (17%) off on average for molecules in water, and order 49 of 53 clearly different pairs rightly, but its differences are about as far off as the measured ones are large. Against films' etch rates it's 27 kJ/mol (30%) off for Si, Ge and their compounds, and 44 (54%) too low for metals' oxides. It orders only 24 of 35 clear pairs of films rightly, and wrongly makes nitride faster than silica in dilute HF, and Ge slower than Si in H₂O₂.", "In our oxidations by peroxides, ωB97M-V is on average 14 kJ/mol (about 12% of the barrier) above CCSD(T) at 100 highest saddles whose O–O is over 1.7 Å, by up to 49, but on average level with it at 292 shorter ones. So a barrier with a long O–O is probably too high, and its choice between two mechanisms with unlike O–O lengths is unreliable.", "The products' complex is the lowest oxidised form that was found, which may lie further steps beyond the last saddle."], "members": [{"member": "SiH₃–GeH₃", "ωB97M-V": 61.8, "PBE0-D3(BJ)": 54.9, "r²SCAN-D4": 45.9, "LC-ωPBE-D3(BJ)": 87.7, "CCSD(T)": 52.6}, {"member": "SiH₂(OH)–GeH₃", "ωB97M-V": 34.2, "PBE0-D3(BJ)": 36.8, "r²SCAN-D4": 31.3, "LC-ωPBE-D3(BJ)": 55.3, "CCSD(T)": 38.7, "ωB97M-V in C-PCM": 27.2}, {"member": "SiH(OH)₂–GeH₃", "ωB97M-V": 29.7, "PBE0-D3(BJ)": 33.5, "r²SCAN-D4": 24.1, "LC-ωPBE-D3(BJ)": 56.4, "ωB97M-V in C-PCM": 22.4}, {"member": "Si(OH)₃–GeH₃", "ωB97M-V": 34.0, "PBE0-D3(BJ)": 36.0, "r²SCAN-D4": 27.0, "LC-ωPBE-D3(BJ)": 61.7, "ωB97M-V in C-PCM": 25.7}]}]}